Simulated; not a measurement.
{"reaction": "Al(CH3)2Cl + CH3 → Al(CH3)2 + CH3Cl", "what": "Abstraction in the gas: CH3 takes Cl from Al.", "about": "One reaction of two uncharged molecules in the gas. The first is a precursor for atomic layer or chemical vapour deposition, a fragment of one or the product of its earlier exchanges, and the other a co-reactant, etchant, by-product or radical that it may meet. Such reactions run where doses overlap, and are only analogues of those on a surface. The reaction was listed by rule, so the same pair may react faster in another way, and its molecules may never have been made. Each is taken as a monomer, though some, such as BH3 and many of Al's, dimerise. Formulas show which atoms are joined, and no multiple bonds.", "method": {"program": "PySCF 2.15.1, in Gaussian basis sets with density fitting. Elements beyond Kr have scalar-relativistic core potentials, and lighter ones no relativity.", "search": "The learned potential OrbMol-v2 searched each molecule's shapes, conformers and spins. It sought the path from random guesses with the bonds half made, and by drawing the free molecules together, and followed each saddle down on both sides. Isomers of one complex are taken to interconvert freely.", "structures": "The lowest few forms of each molecule and the lowest path's saddles were relaxed in ωB97X-D3(BJ), in def2-TZVP with def2-SVP on C and H. So were that path's intermediates, and the reactants' complex and the deepest one where the potential binds them by over 34 kJ/mol, in one whole spin. That functional also gave the harmonic vibrations (by finite differences), the dipoles, the Mayer bond orders and the Hirshfeld charges, whose free atoms are spherical, spin-restricted Hartree–Fock ones.", "energies": "Single points on those structures in def2-TZVPD, with no counterpoise correction. ωB97M-V is the main method, and each molecule has the spin that is lowest in it. Open shells are unrestricted, and so is a singlet saddle, pair's complex or molecule with a partly filled d shell, where ωB97X-D3(BJ) finds that lower. Those states were tested for stability only in that functional, from which the others start. The d⁰ molecules of Cr, Ru and Os were tested too, unless a doubt says otherwise, but are taken as open shells only where all four functionals prefer that by 8 kJ/mol or more, since exact exchange favours it. Other singlet molecules are restricted and untested. r²SCAN has no exact exchange, and usually puts barriers too low. Spin–orbit coupling is left out, but for the levels of free O, OH and halogen atoms, which are from separate first-order PBE0 runs in our DFT code.", "CCSD(T)": "On restricted Hartree–Fock orbitals with a frozen core, in def2-TZVPP, plus MP2's change on going to def2-QZVPP. It isn't extrapolated to a complete basis. Transition metals' outer s and p shells, and the d shells of Ga to Br and In to I, are correlated in these valence bases with no counterpoise correction, which overbinds their saddles and complexes (by up to 26 kJ/mol, or 39%, in a few tests in MP2).", "thermal_terms": "Ideal gases at 1 bar, of rigid rotors with unscaled harmonic vibrations, each in one conformer. The entropy of modes under about 100 cm⁻¹ is damped by Grimme's formula. All the methods share these terms.", "rates": "Transition-state theory from the free reactants over each saddle, with Eckart's tunnelling. That is in series with their meeting, as hard spheres 5 Å across, and with the products' parting, by detailed balance with such a meeting (or for a single product, with its falling apart at kT/h). They're forward rates, in the limit of high pressure, with any complex in a steady state. An error of 10 kJ/mol changes one eightfold at 300 °C. The shared entropies' error can be tenfold too, and isn't in the spread."}, "known_errors": ["Against measurements on small molecules, ωB97M-V missed three of our five marks. Its reaction enthalpies are off by 7 kJ/mol on average (8%) in 27 cases with no transition metal, which passed, and by 20 (24%) in 14 with one, which missed. Its 16 rates of abstraction are off threefold on average, which passed. Its 12 other rates are off twentyfold, and their changes between like cases by 106%, which missed. The worst are its only two of transition metals: Ti(NMe2)4 with NH3 is ten million times too slow, for no known reason, and Fe(CO)4 with H2, which changes spin, 20,000 times too fast. Its 20 activation energies are off by 7 kJ/mol (42%), which missed. In that order CCSD(T), which lacks that Ti case, is off by 6%, 16%, elevenfold, eightfold and 21%. Four more cases have no calculated rate. Nearly all the rates are of silanes and germanes, and none is of Mo, W, Ru, Rh or Ir, nor of an exchange between centres, a silylation, an addition to an oxo or a transfer of O.", "In 47 random cases with a rate, most of them small, a separate search from other random starts gave one over ten times higher in 1 (2%), by 300,000 times, and over ten times lower in 2.", "DFT refines only the potential's lowest saddle for a stage, unless that fails. "], "molecules": {"Al(CH3)2Cl": {"spin": "singlet", "reacting_bonds": ["Al–Cl 2.11 Å, order 1.14"], "charges_e": ["Al +0.58"], "dipole_D": 2.18, "symmetry_number": 2}, "CH3": {"spin": "doublet", "dipole_D": 0.0, "symmetry_number": 6}, "Al(CH3)2": {"spin": "doublet", "charges_e": ["Al +0.37"], "dipole_D": 0.54, "symmetry_number": 2}, "CH3Cl": {"spin": "singlet", "reacting_bonds": ["C–Cl 1.77 Å, order 0.97"], "charges_e": ["C -0.08"], "dipole_D": 1.95, "symmetry_number": 3}}, "reaction_enthalpy_at_298_K_kJ_mol": {"ωB97M-V": 168.8, "PW6B95-D3(BJ)": 155.5, "PBE0-D3(BJ)": 152.1, "r²SCAN-D4": 171.4, "CCSD(T)": 168.3, "range": "19.3 kJ/mol, 12% of their mean size", "signs": "agree"}, "of_which_zero_point_kJ_mol": 14.8, "reaction_entropy_at_298_K_J_mol_K": 0.5, "ωB97M-V_reaction_free_energy_at_1_bar_kJ_mol": {"100 °C": 168.6, "200 °C": 168.8, "300 °C": 169.3, "400 °C": 169.9}, "paths": [{"whole_spin": "doublet", "tries": 240, "path": "The lowest found. A lower one may exist.", "stages": [{"saddle_between": "the reactants' complex and the products' complex, by descents in DFT", "imaginary_mode_cm-1": "566i", "enthalpy_over_the_free_reactants_at_298_K_kJ_mol": {"ωB97M-V": 159.3, "PW6B95-D3(BJ)": 134.3, "PBE0-D3(BJ)": 127.6, "r²SCAN-D4": 129.0, "CCSD(T)": 159.9, "range": "32.3 kJ/mol, 23% of their mean size", "signs": "agree"}, "of_which_zero_point_kJ_mol": 14.3, "entropy_at_298_K_J_mol_K": -135.4, "parting": ["Al–Cl 2.27 Å, order 0.81"], "forming": ["C–Cl 1.96 Å, order 0.64"], "other_bonds_between_the_two": ["Al–C 3.80 Å, order 0.17"], "charge_on_the_first_reactants_atoms_e": -0.09, "spin_on_them": 0.71, "structure_Å": "Al 0.00 0.00 0.00; C 1.94 -0.07 -0.26; H 2.50 -0.20 0.68; H 2.30 0.85 -0.75; H 2.22 -0.91 -0.93; C -1.23 0.31 -1.49; H -2.28 0.40 -1.17; H -1.18 -0.50 -2.23; H -0.97 1.25 -2.02; Cl -0.51 1.35 1.75; C -0.32 3.31 1.86; H 0.71 3.52 1.54; H -1.07 3.72 1.18; H -0.50 3.55 2.91"}], "lowest_complexes_found": [{"what": "the reactants' complex", "enthalpy_over_the_free_reactants_at_298_K_kJ_mol": {"ωB97M-V": -28.0, "PW6B95-D3(BJ)": -33.3, "PBE0-D3(BJ)": -33.0, "r²SCAN-D4": -33.9, "range": "5.9 kJ/mol, 18% of their mean size", "signs": "agree"}, "entropy_at_298_K_J_mol_K": -125.5, "parting": ["Al–Cl 2.13 Å, order 1.09"], "forming": ["C–Cl 3.39 Å, order 0.00"], "other_bonds_between_the_two": ["Al–C 2.44 Å, order 0.39"], "charge_on_the_first_reactants_atoms_e": -0.17, "spin_on_them": 0.2}]}], "rates": {"°C": [100, 200, 300, 400], "log10_rate_constant_cm3_per_molecule_and_s": {"ωB97M-V": [-35.9, -31.1, -27.9, -25.7], "PW6B95-D3(BJ)": [-32.4, -28.3, -25.6, -23.7], "PBE0-D3(BJ)": [-31.5, -27.6, -25.0, -23.2], "r²SCAN-D4": [-33.3, -28.4, -25.4, -23.4], "CCSD(T)": [-36.0, -31.1, -28.0, -25.7], "range": [4.5, 3.5, 3.0, 2.5]}, "ωB97M-V_log10_chance_per_collision": [-26.6, -21.9, -18.8, -16.6], "ωB97M-V_limited_at_300_°C_by": "a saddle", "ωB97M-V_tunnelling_factor_at_the_highest_saddle": [1.0, 1.0, 1.0, 1.0]}, "run_times": ["search over shapes, conformers and spins, with the learned potential OrbMol-v2, 4 runs (4 to 10 atoms): 13 to 28 s each on 4 vCPUs (AMD EPYC).", "ωB97X-D3(BJ) relaxations and vibrations, and single points in four functionals, in PySCF, 4 runs (4 to 10 atoms): 17 to 219 s each on 4 vCPUs (AMD EPYC).", "search for a reaction's path, with the learned potential OrbMol-v2, 2 runs (14 atoms): 239 to 516 s each on 16 vCPUs (AMD EPYC, Intel Xeon).", "ωB97X-D3(BJ) saddle search and vibrations, and single points in four functionals, in PySCF (14 atoms): 777 s on 8 vCPUs (AMD EPYC).", "ωB97X-D3(BJ) relaxation of a complex, its vibrations, and single points in four functionals, in PySCF (14 atoms): 401 s on 8 vCPUs (Intel Xeon).", "CCSD(T) in a triple-zeta basis, and MP2 in that and a quadruple-zeta one, in PySCF (14 atoms): 3,119 s on 16 vCPUs (AMD EPYC).", "CCSD(T) in a triple-zeta basis, and MP2 in that and a quadruple-zeta one, in PySCF, 2 runs (9 to 10 atoms): 167 to 197 s each on 8 vCPUs (AMD EPYC).", "CCSD(T) in a triple-zeta basis, and MP2 in that and a quadruple-zeta one, in PySCF, 2 runs (4 to 5 atoms): 11 to 18 s each on 4 vCPUs (AMD EPYC)."]}